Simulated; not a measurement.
{"material": "R-3c Al₂O₃(01-12) on R-3c AlF₃(01-12)", "family": "junctions of semiconductors and insulators", "design": {"substrate": "AlF3", "film": "Al2O3", "fit": 1}, "method": "One abrupt interface between two stoichiometric slabs in vacuum, at 0 K, with the film strained to the substrate. Indices are on the axes of each space group's standard setting. Each crystal was relaxed beforehand in r²SCAN+rVV10 in VASP. The learned potential PET-MAD ranked its faces and endings, and with D3 chose the arrangement, and but for magnetic metals and some other magnets set the film's thinning and inner displacements and each slab's far face, which DFT holds as they are. r²SCAN+rVV10 in our DFT code (PAW, 480 eV, dipole correction) relaxed up to 6 Å on each side of the interface, and the same atoms of each slab alone, for up to three pairs of endings. The values are those of the pair with the highest work of separation less the cost of its two cuts, which is the potential's less what the bare slabs gain in DFT. Band edges are those of the unstrained bulk crystals in HSE06, plus any spin–orbit shift from r²SCAN in VASP, lined up by the atoms' potentials in each slab's middle, and followed to the interface along any field there.", "check_against_measurements": {"summary": "The valence offsets were compared with published measurements on 103 pairs, whatever face was measured, and the conduction offsets on 40, many of them derived from measured gaps. They were 0.91 and 0.93 eV off (root mean square). Half of the valence offsets were within 0.38 eV, but 19 missed by over 1 eV, and the worst by 3.9 eV. Sorted afterwards, those with a face that is said to be made neutral by a partly filled plane, or with a warning of a field, did no better than predicting no change, and those with a gap of over 6 eV were about 1.2 eV off. The work and the dipole are unchecked. About a fifth of the library was added after this comparison: most of its magnets, ordered alloys and semimetals, every crystal of over 24 atoms, and those with Pr, Nd or a noble gas.", "properties": {"valence offset": {"bar": "missed, with a mean error in a change of 0.92 eV, against a bar of 0.35 and 1.76 for predicting no change", "least_change_taken_as_resolved": "0.95 eV"}, "conduction offset": {"bar": "missed, with a mean error in a change of 0.70 eV, against a bar of 0.35 and 1.42 for predicting no change", "least_change_taken_as_resolved": "0.95 eV"}}}, "known_limit": "Our DFT code often warns that a k-mesh, which is shifted off Γ, lacks the crystal's symmetry. For 107 bulk crystals with that warning, the HSE06 gaps were within 0.1 eV of VASP's. Its effect on the slabs is untested.", "warnings": ["Nothing tests how far the two crystals would react in time, or whether this interface could be grown. Other faces, endings or oxygen contents can give very different values."], "caution": "Some of these results are doubtful; see the notes after them.", "substrate": {"formula": "AlF3", "space_group": "R-3c", "lattice_lengths_A": [4.795, 4.795, 12.48], "face": "(01-12)", "cells_in_the_ending": 1, "outer_planes_before_relaxing": "F, F₂ at 1.4 Å, Al₂ at 1.7 Å, F₂ at 2.1 Å (the cut goes through a plane of F₂, and leaves it partly filled, with F)", "on_the_relaxed_bare_face": "each element's outermost atom lies at a depth of 0.0 Å for F and 1.6 Å for Al", "hse06_gap_eV": 10.75, "r2scan_rvv10_gap_without_spin_orbit_coupling_eV": 9.22, "spin_orbit_coupling_included": false, "bare_ionisation_energy_eV": 13.55, "bare_electron_affinity_eV": 2.8}, "film": {"formula": "Al2O3", "space_group": "R-3c", "lattice_lengths_A": [4.749, 4.749, 12.952], "face": "(01-12)", "cells_in_the_ending": 1, "outer_planes_before_relaxing": "O₂, Al₂ at 0.4 Å, O₂ at 1.1 Å, Al₂ at 1.8 Å", "on_the_relaxed_bare_face": "each element's outermost atom lies at a depth of 0.0 Å for O and 0.4 Å for Al", "note": "The lattice lengths are the unstrained crystal's, and the bare levels the strained film's.", "hse06_gap_eV": 8.2, "r2scan_rvv10_gap_without_spin_orbit_coupling_eV": 7.18, "spin_orbit_coupling_included": false, "bare_ionisation_energy_eV": 8.24, "bare_electron_affinity_eV": 0.04}, "fit": "1 cell of Al₂O₃(01-12) on 1 of AlF₃(01-12), with [2-1-10] along [2-1-10], in 24.0 Å² and 98 atoms; the film is strained by +1.0% and −2.3% in the plane and +0.7% along its normal", "values": {"valence_offset_eV": 2.19, "conduction_offset_eV": -0.36, "work_of_separation_J_per_m2": 1.54, "shortest_distance_across_A": 1.72, "interface_dipole_eV": -3.13, "alignment": "straddling (type I), with the lower conduction edge in Al₂O₃ and the higher valence edge in Al₂O₃"}, "standard_errors": {}, "definitions": {"valence_offset_eV": "The film's valence edge less the substrate's.", "conduction_offset_eV": "The film's conduction edge less the substrate's.", "work_of_separation_J_per_m2": "The energy to part the interface into two relaxed slabs, with the film still strained.", "shortest_distance_across_A": "The shortest distance between an atom of the substrate and one of the film.", "interface_dipole_eV": "How far joining raises the film's levels against the substrate's, from where a common vacuum level puts them."}, "search": ["the learned potential PET-MAD, with D3's dispersion, relaxed 32 placings, and has a work of separation of 1.55 J/m² for this one", "AlF₃ ends, before relaxing and in one cell of its face, in F, F₂ at 1.4 Å, Al₂ at 1.7 Å, F₂ at 2.1 Å (the cut goes through a plane of F₂, and leaves it partly filled, with F)", "Al₂O₃ ends, before relaxing and in one cell of its face, in O₂, Al₂ at 0.4 Å, O₂ at 1.1 Å, Al₂ at 1.8 Å"], "other_endings": [], "bonding": "shortest distance across 1.72 Å (Al–F, the film's atom first); contacts within 1.17 times their covalent radii and 0.7 Å of both atoms' shortest: Al–F 4.2 per nm² at 1.72 Å, O–Al 4.2 per nm² at 1.94 Å", "structure": {"cell_A": [[4.795, 0.0, 0.0], [0.0, 4.997, 0.0], [0.0, 0.0, 51.2]], "symbols": "F F F Al Al F F F F F F Al Al F F F F F F Al Al F F F F F F Al Al F F F F F F Al Al F F F F F F Al Al F F F O O Al Al O O Al Al O O O O Al Al O O Al Al O O O O Al Al O O Al Al O O O O Al Al O O Al Al O O O O Al Al O O Al Al O O", "substrate_atoms": 48, "positions_from_the_learned_potential_A": [[4.31, 1.12, 6.74], [1.52, 2.05, 8.12], [1.11, 4.5, 8.06], [0.03, 0.99, 8.32], [2.39, 3.46, 8.67], [3.43, 4.88, 8.78], [3.85, 2.48, 8.83], [1.85, 3.39, 10.31], [0.47, 0.88, 10.17], [3.83, 4.3, 11.61], [3.35, 1.81, 11.61], [2.4, 3.29, 12.01], [0.01, 0.79, 11.93], [0.96, 2.27, 12.33], [1.44, 4.77, 12.33], [4.31, 0.69, 13.71], [2.88, 3.19, 13.71], [1.44, 1.61, 15.09], [0.96, 4.11, 15.09], [4.8, 0.59, 15.44], [2.4, 3.09, 15.44], [3.35, 4.57, 15.79], [3.84, 2.07, 15.79], [1.91, 2.99, 17.16], [0.48, 0.49, 17.16], [3.84, 3.91, 18.54], [3.35, 1.41, 18.54], [2.4, 2.89, 18.89], [4.8, 0.4, 18.89], [0.96, 1.88, 19.24], [1.44, 4.38, 19.24], [4.31, 0.3, 20.62], [2.88, 2.8, 20.62], [1.42, 1.2, 22.05], [0.92, 3.7, 21.97], [4.77, 0.18, 22.39], [2.37, 2.7, 22.32], [3.31, 4.18, 22.69], [3.81, 1.68, 22.73], [1.83, 2.7, 24.04], [0.42, 4.99, 24.15], [3.76, 3.51, 25.56], [3.23, 0.94, 25.34], [2.29, 2.46, 25.69], [4.66, 0.02, 25.97], [0.81, 1.52, 25.99], [1.39, 3.99, 26.37], [2.78, 2.12, 27.3], [4.22, 4.75, 44.46], [0.3, 2.25, 44.46], [0.92, 0.61, 44.06], [3.59, 3.11, 44.06], [2.52, 1.68, 43.55], [2.0, 4.18, 43.54], [3.44, 0.29, 42.76], [1.07, 2.78, 42.76], [0.33, 1.0, 42.32], [4.19, 3.5, 42.32], [1.8, 2.71, 41.03], [2.72, 0.21, 41.03], [3.45, 3.45, 40.65], [1.06, 0.95, 40.65], [0.12, 4.54, 39.93], [4.39, 2.05, 39.93], [1.06, 3.14, 39.22], [3.45, 0.64, 39.22], [2.73, 3.88, 38.86], [1.79, 1.38, 38.86], [4.19, 0.56, 37.51], [0.33, 3.06, 37.51], [1.06, 1.3, 37.16], [3.46, 3.8, 37.16], [2.52, 2.39, 36.44], [1.99, 4.89, 36.44], [3.46, 0.99, 35.72], [1.06, 3.48, 35.72], [0.33, 1.72, 35.37], [4.19, 4.22, 35.37], [1.79, 3.4, 34.02], [2.73, 0.9, 34.02], [3.46, 4.14, 33.66], [1.06, 1.64, 33.66], [0.12, 0.24, 32.96], [4.39, 2.74, 32.93], [1.05, 3.83, 32.22], [3.47, 1.33, 32.21], [2.71, 4.58, 31.91], [1.8, 2.07, 31.85], [4.24, 1.18, 30.49], [0.33, 3.81, 30.54], [1.14, 1.97, 30.09], [3.42, 4.44, 30.25], [2.59, 3.07, 29.49], [2.11, 0.52, 29.33], [3.64, 1.64, 28.71], [1.02, 4.14, 28.71], [0.38, 2.49, 28.5], [4.43, 0.06, 27.9]], "relaxed_positions_A": [[4.31, 1.12, 6.74], [1.52, 2.05, 8.12], [1.11, 4.5, 8.06], [0.03, 0.99, 8.32], [2.39, 3.46, 8.67], [3.43, 4.88, 8.78], [3.85, 2.48, 8.83], [1.85, 3.39, 10.31], [0.47, 0.88, 10.17], [3.83, 4.3, 11.61], [3.35, 1.81, 11.61], [2.4, 3.29, 12.01], [0.01, 0.79, 11.93], [0.96, 2.27, 12.33], [1.44, 4.77, 12.33], [4.31, 0.69, 13.71], [2.88, 3.19, 13.71], [1.44, 1.61, 15.09], [0.96, 4.11, 15.09], [4.8, 0.59, 15.44], [2.4, 3.09, 15.44], [3.35, 4.57, 15.79], [3.84, 2.07, 15.79], [1.91, 2.99, 17.16], [0.48, 0.49, 17.16], [3.84, 3.91, 18.54], [3.35, 1.41, 18.54], [2.4, 2.89, 18.89], [4.8, 0.4, 18.89], [0.96, 1.88, 19.24], [1.44, 4.38, 19.24], [4.31, 0.3, 20.62], [2.88, 2.8, 20.62], [1.42, 1.2, 22.05], [0.93, 3.7, 21.97], [4.77, 0.18, 22.39], [2.38, 2.7, 22.32], [3.32, 4.18, 22.68], [3.81, 1.68, 22.72], [1.84, 2.69, 24.03], [0.42, 4.99, 24.14], [3.75, 3.51, 25.57], [3.23, 0.94, 25.33], [2.3, 2.46, 25.69], [4.66, 0.01, 25.97], [0.81, 1.52, 25.98], [1.39, 3.98, 26.36], [2.77, 2.12, 27.3], [4.22, 4.75, 44.47], [0.3, 2.25, 44.47], [0.92, 0.61, 44.07], [3.59, 3.11, 44.07], [2.52, 1.69, 43.56], [2.0, 4.19, 43.55], [3.44, 0.29, 42.77], [1.07, 2.79, 42.77], [0.33, 1.0, 42.33], [4.19, 3.5, 42.33], [1.8, 2.71, 41.04], [2.72, 0.21, 41.04], [3.46, 3.45, 40.66], [1.06, 0.95, 40.66], [0.12, 4.55, 39.94], [4.39, 2.05, 39.94], [1.06, 3.14, 39.23], [3.46, 0.64, 39.22], [2.73, 3.88, 38.87], [1.79, 1.38, 38.87], [4.19, 0.56, 37.52], [0.33, 3.06, 37.52], [1.06, 1.3, 37.17], [3.46, 3.8, 37.17], [2.52, 2.39, 36.45], [2.0, 4.89, 36.45], [3.46, 0.99, 35.73], [1.06, 3.49, 35.73], [0.33, 1.73, 35.38], [4.19, 4.23, 35.38], [1.79, 3.4, 34.03], [2.73, 0.9, 34.02], [3.46, 4.14, 33.67], [1.06, 1.64, 33.67], [0.12, 0.24, 32.96], [4.39, 2.74, 32.94], [1.05, 3.83, 32.23], [3.47, 1.34, 32.22], [2.71, 4.58, 31.91], [1.8, 2.07, 31.86], [4.24, 1.18, 30.5], [0.33, 3.81, 30.54], [1.14, 1.98, 30.1], [3.43, 4.45, 30.26], [2.59, 3.08, 29.49], [2.11, 0.53, 29.34], [3.64, 1.65, 28.72], [1.02, 4.14, 28.72], [0.38, 2.5, 28.51], [4.43, 0.06, 27.9]], "largest_force_eV_per_A": 0.062}, "notes_on_the_results": {"warnings": ["AlF₃'s bare levels, and so the dipole, are those of its partly filled plane, and may be far from a real surface's. So may the line-up, where the crystals hardly bond."]}, "run_times": ["structure search with the learned potential PET-MAD and D3 (98 atoms): 282 s on 16 vCPUs (AMD EPYC).", "r²SCAN+rVV10 potentials and edges of a bulk crystal in our DFT code, 2 runs (8 to 10 atoms): 8 to 9 s each on 16 vCPUs (AMD EPYC).", "HSE06 band edges of a bulk crystal in our DFT code, 2 runs (8 to 10 atoms): 10 to 20 s each on 16 vCPUs (Intel Xeon).", "r²SCAN+rVV10 relaxation of a slab in our DFT code, 3 runs (48 to 98 atoms): 24 to 124 s each on 16 vCPUs (AMD EPYC).", "r²SCAN+rVV10 single point of a slab in our DFT code, 3 runs (48 to 98 atoms): 11 to 46 s each on 16 vCPUs (AMD EPYC)."]}